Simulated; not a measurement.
{"formula": "Ca4Zn3F14", "space_group": "P-62m", "property": "lattice thermal conductivity", "of": {"temperature_K": 300}, "method": {"name": "harmonic phonons by finite displacements in r²SCAN", "program": "Our DFT code for the forces and phonopy 4.13 for the interpolation, with our own scripts for the force constants and sums", "known_error": "In our tests of r²SCAN, 11 of 136 crystals with a measured structure had an imaginary mode, and in 7 crystals whose lowest mode was at 20i to 73i cm⁻¹, VASP's lay within 9 cm⁻¹ of it."}, "notes": ["The remaining notes are on the crystal's structure and ground state.", "The gap of a halide in r²SCAN is typically 25 to 35% too narrow, by our tests."], "caution": "Some of these results are doubtful; see the notes after them.", "values": {"conductivity_W_per_m_K": null}, "structure": {"cell": {"a": 6.436, "c": 6.964}, "sites": [["Ca", "2c", "1/3", "2/3", 0], ["Ca", "2e", 0, 0, 0.2288], ["Zn", "3g", 0.4128, 0, 0.5], ["F", "2d", "1/3", "2/3", 0.5], ["F", "3f", 0.7365, 0, 0], ["F", "3g", 0.7671, 0, 0.5], ["F", "6i", 0.3862, 0, 0.2192]], "relaxed_in": "r²SCAN", "starting_structure": "a guess, made by putting other elements into another crystal's structure, and relaxing or resizing it with learned potentials"}, "ground_state": {"method": "r²SCAN", "program": "our DFT code", "energy_above_hull_meV_per_atom": 46, "magnetic_order": "none"}, "notes_on_the_results": {"notes": ["No conductivity was calculated, since the Boltzmann equation needs every phonon to be real.", "There are imaginary modes at 4 of the 4 wavevectors that were calculated. The lowest calculated mode is 49i cm⁻¹ at A. It has 100% of its kinetic energy on F. F moves furthest. So the crystal would distort at 0 K, unless zero-point motion prevents it. Heat can make such a structure stable, which harmonic phonons can't show."]}, "run_times": {"this_property": ["Our DFT code, r²SCAN single point, 17 runs (21 atoms, 48 k-points): 25 to 36 s each on 4 vCPUs (Intel Xeon), summing to 9.4 min.", "Our DFT code, r²SCAN single point, 46 runs (42 atoms, 24 k-points): 9 to 60 s each on 16 vCPUs, summing to 19 min.", "Our DFT code, r²SCAN DFPT permittivity and Born charges with their ground state (21 atoms, 4×4×4 k-mesh, further k-points of its own for the field's response): 14 s on 16 vCPUs (Intel Xeon).", "phonopy, phonon spectrum and thermal properties from given force constants (21 atoms): 4 s on 4 vCPUs (AMD EPYC).", "phonopy, phonon density of states from given force constants (21 atoms): 2 s on 4 vCPUs (AMD EPYC).", "Together these used 5.7 vCPU-hours."]}}